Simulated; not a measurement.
{"subject": "a clean grain boundary", "material": "CuAl2 (θ phase)", "boundary": "(323) twin boundary", "method": "Plane-wave PAW DFT in our DFT code, at 0 K, without vibrations or spin–orbit coupling. The cell is a periodic bicrystal of 132 atoms, with two equivalent boundaries about 13 Å apart. r²SCAN relaxed its atoms (to 0.01 eV/Å, from a shaken start in place of the program's test for saddles) and its third vector, with the other two held at r²SCAN's bulk lattice. The boundary's energy is the bicrystal's excess over the perfect crystal, on the same k-points in the plane. The work of separation is the energy to part one boundary into two faces in the same repeat, so it has no plastic work and no larger reconstruction. The faces are as the cut leaves them, and may keep part of the boundary. r²SCAN relaxed the faces on a coarser mesh, and their energy is on the bicrystal's. The values in PBEsol and RPBE are single points on r²SCAN's structures, scaled evenly to each method's own bulk volume. The bicrystal's mesh has 48 k-points, a Gaussian smearing of 0.15 eV is extrapolated to none, and the smooth cutoff's middle is 450 eV in r²SCAN, 450 eV in PBEsol and 450 eV in RPBE. The search for lower electronic states was on for these energies.", "search": "Potentials only proposed the structures. 1,864 trials, many with annealing, varied the grains' slide and the boundary's number of atoms, in one coincidence cell alone, at the crystal's own composition. Most ran on the learned potential NEP89, and the learned potential PET-MAD ranked the best. The first two searches, which were independent, ended on the same energy. r²SCAN relaxed 3 candidates, and this is the lowest that ended soundly, or the simplest within 0.003 J/m² plus 0.7% of it. The cut is the weakest that the potential found among 124 flat and wavy ones, with the two weakest compared in r²SCAN.", "lab_check": "Our energies of conducting compounds' boundaries have no lab check, as we found no usable measurement.", "our_tests": "These are of samples from all our crystals. Of 62 boundaries searched again, about three times as long and from other seeds, 4 fell by 3 to 5% in energy and no other by over 1%. In 30, grains 1.7 times as thick changed the energy by 1.3% on average (at most 6.5%), and the excess volume by 0.03 Å (10% of its mean). Relaxing 13 again, with no symmetry and the program's own tolerances and test for saddles, left 12 within 0.5%, while one grain of the other transformed. On six, VASP's r²SCAN was within 3% of our DFT code's in the work of separation, and in the energy within 4%, or 0.003 J/m² for a twin of 0.02.", "doubts": ["Its work of separation is an upper bound, as a larger repeat or a further search may find a weaker cut.", "Some of these results are doubtful; see the notes after them."], "geometry": {"relation": "The upper grain is the lower one turned by 180° about the boundary's normal.", "disorientation_deg": 88, "lower_grain's_directions": {"x": "[10-1]"}, "r²SCAN_lattice_constants_A": [6.001, 6.001, 4.8], "in_series": ["twins by 180° about the boundary's normal"]}, "boundary_energy_J_m2": {"r²SCAN": 0.395, "PBEsol": 0.423, "RPBE": 0.332}, "work_of_separation_J_m2": {"r²SCAN": 2.2, "PBEsol": 2.37, "RPBE": 1.78}, "agreement": "The methods agree on the sign of the boundary's energy, and span 23% of r²SCAN's value. The methods agree on the sign of the work of separation, and span 27% of r²SCAN's value.", "r²SCAN_form": {"about": "A bond joins unlike atoms within 3.2 Å, so any between like atoms go uncounted. An atom is disturbed if its nearest shells, of twelve or more atoms, lie, as a root mean square, over a tenth of the shortest bond from their places in either grain. A hole's radius is the distance from its middle to the nearest nucleus. Counts are for one boundary.", "excess_volume_A3_per_A2": -0.02, "repeat_in_coincidence_cells": 1, "repeat's_area_A2": 74.9, "the_boundary's_plane_is": "no mirror or glide plane", "disturbed_atoms_per_nm2": 40.0, "net_bonds_missing_per_nm2": -1.3, "bonds_cut_in_separation_per_nm2": 20.0, "shortest_distances_A": {"bicrystal": {"Al–Al": 2.6, "Al–Cu": 2.43, "Cu–Cu": 2.39}, "bulk": {"Al–Al": 2.7, "Al–Cu": 2.56, "Cu–Cu": 2.4}}, "roomiest_hole's_radius_A": {"bicrystal": 2.07, "bulk": 1.85}}, "r²SCAN_sites": {"about": "The 12 most disturbed of the boundary's unlike sites, and then the bulk's.", "columns": ["element", "height_over_the_boundary_A", "in_each_repeat", "bonds", "shortest_bond_A", "mean_bond_A", "voronoi_volume_A3", "bader_charge_e"], "rows": [["Al", 0.26, 1, 3, 2.49, 2.61, 15.6, 0.51], ["Al", -0.04, 1, 3, 2.46, 2.65, 16.4, 0.74], ["Cu", 0.06, 1, 10, 2.53, 2.72, 13.7, -1.3], ["Al", -1.08, 1, 3, 2.45, 2.54, 14.6, 0.3], ["Cu", 0.32, 1, 6, 2.43, 2.5, 12.4, -1.69], ["Al", -0.51, 1, 4, 2.46, 2.51, 14.1, 1.17], ["Al", 0.58, 1, 5, 2.44, 2.54, 14.7, 1.26], ["Cu", -0.56, 1, 8, 2.48, 2.66, 13.5, -1.14], ["Cu", 0.73, 1, 8, 2.47, 2.58, 13.1, -1.79], ["Al", 1.0, 1, 3, 2.49, 2.52, 15.7, 0.69], ["Al", 0.93, 1, 5, 2.47, 2.63, 15.1, 1.14], ["Al", -1.02, 1, 4, 2.52, 2.66, 15.9, 0.83], ["Cu", "bulk", null, 8, 2.56, 2.56, 12.1, -2.11], ["Al", "bulk", null, 4, 2.56, 2.56, 15.6, 1.06]]}, "r²SCAN_other_forms": [{"repeat_in_coincidence_cells": 1, "boundary_energy_J_m2": 0.407, "excess_volume_A3_per_A2": -0.02}, {"repeat_in_coincidence_cells": 1, "boundary_energy_J_m2": 0.407, "excess_volume_A3_per_A2": -0.02}], "r²SCAN_structure": {"about": "The relaxed bicrystal, in Cartesian Å. One boundary lies at z = 12.67, and the other at about 0.", "cell": [[7.685, 0.0, 0.0], [-0.844, 9.751, 0.0], [0.0, 0.0, 25.345]], "atoms": ["Cu 5.28 3.93 0.06", "Al 4.80 6.68 0.26", "Cu 5.44 1.44 0.32", "Al 3.12 2.42 0.58", "Cu -0.63 7.73 0.73", "Al -0.02 2.34 0.93", "Al 1.64 6.74 1.00", "Al 1.58 0.03 1.43", "Cu 1.59 4.22 1.48", "Al 6.91 5.22 1.57", "Al 5.52 9.45 1.91", "Cu 3.96 0.67 2.07", "Al 3.90 4.95 2.16", "Al 5.39 2.72 2.53", "Cu 5.50 7.00 2.63", "Al 3.17 8.00 2.72", "Cu 0.08 3.46 3.20", "Al 2.41 2.46 3.21", "Al 0.10 7.74 3.27", "Al 1.57 5.50 3.68", "Cu 1.60 9.73 3.80", "Al 0.07 0.97 3.83", "Al 6.28 5.23 4.30", "Cu 3.95 6.25 4.35", "Al 4.79 0.71 4.48", "Al 5.45 8.26 4.82", "Cu 6.28 2.74 4.93", "Al 3.95 3.77 4.98", "Al 2.43 7.99 5.46", "Cu 0.10 9.01 5.52", "Al 0.94 3.50 5.61", "Al 2.43 1.27 5.99", "Cu 2.44 5.52 6.07", "Al 0.10 6.54 6.13", "Al 7.12 1.00 6.60", "Cu 4.78 2.03 6.66", "Al 4.77 6.27 6.77", "Al 6.28 4.07 7.10", "Cu 6.27 8.28 7.24", "Al 3.93 9.29 7.28", "Al 3.29 3.79 7.76", "Cu 0.95 4.80 7.80", "Al 0.95 9.02 7.93", "Al 2.43 6.79 8.33", "Al 0.97 2.31 8.39", "Cu 3.29 1.29 8.40", "Al 7.08 6.54 8.87", "Cu 4.72 7.56 8.95", "Al 5.68 2.05 9.01", "Al 6.33 9.55 9.46", "Cu 7.12 4.08 9.50", "Al 4.75 5.12 9.56", "Al 3.25 9.27 10.03", "Cu 1.80 0.51 10.17", "Al 1.73 4.84 10.26", "Al 3.31 2.55 10.56", "Al 0.80 7.78 10.70", "Cu 3.16 6.86 10.87", "Al 0.34 2.35 11.02", "Cu 5.59 3.36 11.21", "Al 5.54 7.67 11.27", "Al 5.79 0.94 11.59", "Al 7.00 5.40 11.65", "Cu -0.60 9.55 12.11", "Al 3.90 4.87 12.16", "Al 3.42 0.70 12.64", "Cu 1.56 5.83 12.73", "Al 2.04 3.07 12.93", "Cu 1.40 8.31 12.99", "Al 3.72 7.33 13.26", "Cu 7.47 2.02 13.40", "Al 6.86 7.41 13.61", "Al 5.20 3.01 13.67", "Al 5.26 9.72 14.10", "Cu 5.25 5.53 14.16", "Al -0.07 4.53 14.24", "Al 1.32 0.30 14.58", "Cu 2.88 9.08 14.74", "Al 2.94 4.80 14.83", "Al 1.45 7.03 15.21", "Cu 1.34 2.75 15.30", "Al 3.67 1.75 15.39", "Cu 6.76 6.29 15.87", "Al 4.43 7.29 15.89", "Al 6.74 2.01 15.95", "Al 5.27 4.25 16.35", "Cu 5.24 0.02 16.47", "Al 6.77 8.78 16.50", "Al 0.56 4.52 16.97", "Cu 2.89 3.50 17.02", "Al 2.05 9.04 17.15", "Al 1.39 1.49 17.49", "Cu 0.56 7.01 17.60", "Al 2.89 5.98 17.65", "Al 4.41 1.76 18.14", "Cu 6.74 0.74 18.19", "Al 5.90 6.25 18.28", "Al 4.41 8.48 18.66", "Cu 4.40 4.23 18.74", "Al 6.74 3.21 18.80", "Al -0.28 8.75 19.28", "Cu 2.06 7.72 19.33", "Al 2.07 3.48 19.44", "Al 0.56 5.68 19.77", "Cu 0.57 1.47 19.91", "Al 2.91 0.46 19.95", "Al 3.55 5.96 20.43", "Cu 5.89 4.95 20.47", "Al 5.89 0.73 20.60", "Al 4.41 2.96 21.00", "Al 5.87 7.45 21.06", "Cu 3.55 8.46 21.07", "Al -0.24 3.21 21.54", "Cu 2.12 2.20 21.62", "Al 1.16 7.70 21.68", "Al 0.51 0.20 22.13", "Cu -0.27 5.67 22.17", "Al 2.09 4.63 22.23", "Al 3.59 0.48 22.71", "Cu 5.04 9.24 22.84", "Al 5.11 4.91 22.93", "Al 3.53 7.20 23.23", "Al 6.04 1.97 23.37", "Cu 3.68 2.89 23.54", "Al 6.50 7.41 23.69", "Cu 1.25 6.39 23.88", "Al 1.30 2.08 23.94", "Al 1.05 8.81 24.26", "Al -0.16 4.35 24.32", "Cu 7.44 0.20 24.78", "Al 2.94 4.88 24.83", "Al 3.42 9.05 25.31"]}, "notes_on_the_results": {"doubts": ["These k-points put a normal stress of 0.3 GPa on the perfect crystal, so the excess volume may be a few hundredths of an Å off."]}, "run_times": ["search for the boundary's low forms, on the learned potential NEP89 (in LAMMPS) and the learned potential PET-MAD, 2 runs: 1,479 s each on 16 vCPUs (AMD EPYC).", "r²SCAN relaxation of the bulk, in our DFT code (6 atoms): 121 s on 16 vCPUs (AMD EPYC).", "r²SCAN relaxation of one form of the boundary, with single points of it and of the perfect crystal, in our DFT code, 3 runs (132 atoms): 199 to 229 s each on 32 vCPUs (AMD EPYC).", "r²SCAN single points of the bicrystal and the perfect crystal, in our DFT code, 3 runs (132 atoms): 286 to 567 s each on 32 vCPUs (AMD EPYC, Intel Xeon).", "search for the weakest cut, on the learned potential PET-MAD (132 atoms): 108 s on 16 vCPUs (Intel Xeon).", "r²SCAN relaxation and single point of the cleaved cell, in our DFT code, 2 runs (132 atoms): 696 to 719 s each on 32 vCPUs (AMD EPYC).", "PBEsol relaxation of the bulk, in our DFT code (6 atoms): 106 s on 16 vCPUs (AMD EPYC).", "PBEsol single points of the bicrystal and the perfect crystal, in our DFT code (132 atoms): 291 s on 32 vCPUs (AMD EPYC).", "PBEsol single point of the cleaved cell, in our DFT code (132 atoms): 203 s on 32 vCPUs (AMD EPYC).", "RPBE relaxation of the bulk, in our DFT code (6 atoms): 94 s on 16 vCPUs (AMD EPYC).", "RPBE single points of the bicrystal and the perfect crystal, in our DFT code (132 atoms): 278 s on 32 vCPUs (AMD EPYC).", "RPBE single point of the cleaved cell, in our DFT code (132 atoms): 279 s on 32 vCPUs (AMD EPYC)."]}